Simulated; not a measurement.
{"material": "Pbca HfO₂(010) on Fm-3m Na₂O(110)", "family": "junctions of semiconductors and insulators", "design": {"substrate": "Na2O", "film": "HfO2 Pbca", "fit": 1}, "method": "One abrupt interface between two stoichiometric slabs in vacuum, at 0 K, with the film strained to the substrate. Indices are on the axes of each space group's standard setting. Each crystal was relaxed beforehand in r²SCAN+rVV10 in VASP. The learned potential PET-MAD ranked its faces and endings, and with D3 chose the arrangement, and but for magnetic metals and some other magnets set the film's thinning and inner displacements and each slab's far face, which DFT holds as they are. r²SCAN+rVV10 in our DFT code (PAW, 480 eV, dipole correction) relaxed up to 6 Å on each side of the interface, and the same atoms of each slab alone, for up to three pairs of endings. The values are those of the pair with the highest work of separation less the cost of its two cuts, which is the potential's less what the bare slabs gain in DFT. Band edges are those of the unstrained bulk crystals in HSE06, plus any spin–orbit shift from r²SCAN in VASP, lined up by the atoms' potentials in each slab's middle, and followed to the interface along any field there.", "check_against_measurements": {"summary": "The valence offsets were compared with published measurements on 103 pairs, whatever face was measured, and the conduction offsets on 40, many of them derived from measured gaps. They were 0.91 and 0.93 eV off (root mean square). Half of the valence offsets were within 0.38 eV, but 19 missed by over 1 eV, and the worst by 3.9 eV. Sorted afterwards, those with a face that is said to be made neutral by a partly filled plane, or with a warning of a field, did no better than predicting no change, and those with a gap of over 6 eV were about 1.2 eV off. The work and the dipole are unchecked. About a fifth of the library was added after this comparison: most of its magnets, ordered alloys and semimetals, every crystal of over 24 atoms, and those with Pr, Nd or a noble gas.", "properties": {"valence offset": {"bar": "missed, with a mean error in a change of 0.92 eV, against a bar of 0.35 and 1.76 for predicting no change", "least_change_taken_as_resolved": "0.95 eV"}, "conduction offset": {"bar": "missed, with a mean error in a change of 0.70 eV, against a bar of 0.35 and 1.42 for predicting no change", "least_change_taken_as_resolved": "0.95 eV"}}}, "known_limit": "Our DFT code often warns that a k-mesh, which is shifted off Γ, lacks the crystal's symmetry. For 107 bulk crystals with that warning, the HSE06 gaps were within 0.1 eV of VASP's. Its effect on the slabs is untested.", "warnings": ["Nothing tests how far the two crystals would react in time, or whether this interface could be grown. Other faces, endings or oxygen contents can give very different values."], "caution": "Some of these results are doubtful; see the notes after them.", "substrate": {"formula": "Na2O", "space_group": "Fm-3m", "lattice_lengths_A": [5.461, 5.461, 5.461], "face": "(110)", "cells_in_the_ending": 1, "outer_planes_before_relaxing": "Na₂O, Na₂O at 1.9 Å", "on_the_relaxed_bare_face": "each element's outermost atom lies at a depth of 0.0 Å for Na and 0.2 Å for O", "hse06_gap_eV": 3.59, "r2scan_rvv10_gap_without_spin_orbit_coupling_eV": 2.64, "spin_orbit_coupling_included": false, "bare_ionisation_energy_eV": 4.78, "bare_electron_affinity_eV": 1.19}, "film": {"formula": "HfO2", "space_group": "Pbca", "lattice_lengths_A": [5.037, 9.968, 5.214], "face": "(010)", "cells_in_the_ending": 1, "outer_planes_before_relaxing": "O₂, Hf₂ at 0.9 Å, O₂ at 1.8 Å, O₂ at 2.3 Å", "on_the_relaxed_bare_face": "each element's outermost atom lies at a depth of 0.0 Å for O and 1.0 Å for Hf", "note": "The lattice lengths are the unstrained crystal's, and the bare levels the strained film's.", "hse06_gap_eV": 6.01, "r2scan_rvv10_gap_without_spin_orbit_coupling_eV": 4.88, "spin_orbit_coupling_included": true, "bare_ionisation_energy_eV": 8.79, "bare_electron_affinity_eV": 2.78}, "fit": "3 cells of HfO₂(010) on 4 of Na₂O(110), with [001] along [001], in 84.4 Å² and 264 atoms; the film is strained by +4.7% and +2.2% in the plane and −3.0% along its normal", "values": {"valence_offset_eV": -0.2, "conduction_offset_eV": 2.22, "work_of_separation_J_per_m2": 2.01, "shortest_distance_across_A": 2.04, "interface_dipole_eV": 3.81, "alignment": "straddling (type I), with the lower conduction edge in Na₂O and the higher valence edge in Na₂O"}, "standard_errors": {}, "definitions": {"valence_offset_eV": "The film's valence edge less the substrate's.", "conduction_offset_eV": "The film's conduction edge less the substrate's.", "work_of_separation_J_per_m2": "The energy to part the interface into two relaxed slabs, with the film still strained.", "shortest_distance_across_A": "The shortest distance between an atom of the substrate and one of the film.", "interface_dipole_eV": "How far joining raises the film's levels against the substrate's, from where a common vacuum level puts them."}, "search": ["the learned potential PET-MAD, with D3's dispersion, relaxed 32 placings, and has a work of separation of 2.19 J/m² for this one", "Na₂O ends, before relaxing and in one cell of its face, in Na₂O, Na₂O at 1.9 Å", "HfO₂ ends, before relaxing and in one cell of its face, in O₂, Hf₂ at 0.9 Å, O₂ at 1.8 Å, O₂ at 2.3 Å"], "other_endings": [], "bonding": "shortest distance across 2.04 Å (Hf–O, the film's atom first); contacts within 1.17 times their covalent radii and 0.7 Å of both atoms' shortest: Hf–O 4.7 per nm² at 2.04–2.05 Å, O–Na 19.0 per nm² at 2.05–2.36 Å, Hf–Na 2.4 per nm² at 2.90 Å", "structure": {"cell_A": [[0.0, 5.461, 0.0], [-15.446, 0.0, 0.0], [0.0, 0.0, 51.2]], "symbols": "Na Na O Na Na O Na Na O Na Na O Na Na O Na Na O Na Na O Na Na O Na Na O Na Na O Na Na O Na Na O Na Na O Na Na O Na Na O Na Na O Na Na O Na Na O Na Na O Na Na O Na Na O Na Na O Na Na O Na Na O Na Na O Na Na O Na Na O Na Na O Na Na O Na Na O Na Na O Na Na O Na Na O Na Na O Na Na O Na Na O Na Na O Na Na O Na Na O Na Na O O O Hf Hf O O O O Hf Hf O O O O Hf Hf O O O O Hf Hf O O O O Hf Hf O O O O Hf Hf O O O O Hf Hf O O O O Hf Hf O O O O Hf Hf O O O O Hf Hf O O O O Hf Hf O O O O Hf Hf O O O O Hf Hf O O O O Hf Hf O O O O Hf Hf O O O O Hf Hf O O O O Hf Hf O O O O Hf Hf O O O O Hf Hf O O O O Hf Hf O O O O Hf Hf O O O O Hf Hf O O O O Hf Hf O O O O Hf Hf O O", "substrate_atoms": 120, "positions_from_the_learned_potential_A": [[-11.58, 3.99, 6.82], [-11.58, 1.46, 6.81], [-9.65, 2.73, 6.97], [-9.65, 1.36, 8.79], [-9.65, 4.1, 8.79], [-11.58, 5.46, 8.71], [-11.58, 4.09, 10.7], [-11.58, 1.37, 10.7], [-9.65, 2.73, 10.72], [-9.65, 1.37, 12.62], [-9.65, 4.1, 12.62], [-11.58, 0.0, 12.62], [-11.58, 4.1, 14.55], [-11.58, 1.37, 14.55], [-9.65, 2.73, 14.55], [-9.65, 1.37, 16.48], [-9.65, 4.1, 16.48], [-11.58, 0.0, 16.48], [-11.58, 4.1, 18.41], [-11.58, 1.37, 18.41], [-9.65, 2.73, 18.41], [-9.55, 1.37, 20.3], [-9.76, 4.11, 20.3], [-11.59, 5.45, 20.37], [-11.45, 4.05, 22.6], [-11.56, 1.56, 21.92], [-9.65, 2.75, 22.15], [-10.61, 1.25, 24.46], [-8.78, 4.15, 24.38], [-11.59, 4.79, 24.73], [-7.72, 3.99, 6.82], [-7.72, 1.46, 6.81], [-5.79, 2.73, 6.97], [-5.79, 1.36, 8.79], [-5.79, 4.1, 8.79], [-7.72, 5.46, 8.71], [-7.72, 4.09, 10.7], [-7.72, 1.37, 10.7], [-5.79, 2.73, 10.72], [-5.79, 1.37, 12.62], [-5.79, 4.1, 12.62], [-7.72, 0.0, 12.62], [-7.72, 4.1, 14.55], [-7.72, 1.37, 14.55], [-5.79, 2.73, 14.55], [-5.79, 1.37, 16.48], [-5.79, 4.1, 16.48], [-7.72, 0.0, 16.48], [-7.72, 4.1, 18.41], [-7.72, 1.37, 18.41], [-5.79, 2.73, 18.41], [-5.8, 1.41, 20.48], [-5.79, 4.19, 20.23], [-7.72, 0.01, 20.37], [-7.72, 3.87, 21.89], [-7.93, 1.37, 22.63], [-5.78, 2.87, 22.29], [-5.83, 1.86, 24.37], [-5.81, 4.56, 24.19], [-7.82, 0.63, 24.77], [-3.86, 3.99, 6.82], [-3.86, 1.46, 6.81], [-1.93, 2.73, 6.97], [-1.93, 1.36, 8.79], [-1.93, 4.1, 8.79], [-3.86, 5.46, 8.71], [-3.86, 4.09, 10.7], [-3.86, 1.37, 10.7], [-1.93, 2.73, 10.72], [-1.93, 1.37, 12.62], [-1.93, 4.1, 12.62], [-3.86, 0.0, 12.62], [-3.86, 4.1, 14.55], [-3.86, 1.37, 14.55], [-1.93, 2.73, 14.55], [-1.93, 1.37, 16.48], [-1.93, 4.1, 16.48], [-3.86, 0.0, 16.48], [-3.86, 4.1, 18.41], [-3.86, 1.37, 18.41], [-1.93, 2.73, 18.41], [-2.04, 1.35, 20.3], [-1.82, 4.09, 20.3], [-3.87, 0.01, 20.37], [-3.84, 3.9, 21.92], [-3.73, 1.4, 22.6], [-1.93, 2.71, 22.16], [-1.06, 1.27, 24.39], [-2.87, 4.17, 24.44], [-3.87, 0.63, 24.72], [-15.44, 3.99, 6.82], [-15.44, 1.46, 6.81], [-13.51, 2.73, 6.97], [-13.51, 1.36, 8.79], [-13.52, 4.1, 8.79], [-15.45, 5.46, 8.71], [-0.0, 4.09, 10.7], [-15.45, 1.37, 10.7], [-13.51, 2.73, 10.72], [-13.52, 1.37, 12.62], [-13.52, 4.1, 12.62], [0.0, 0.0, 12.62], [0.0, 4.1, 14.55], [0.0, 1.37, 14.55], [-13.52, 2.73, 14.55], [-13.52, 1.37, 16.48], [-13.52, 4.1, 16.48], [0.0, 0.0, 16.48], [0.0, 4.1, 18.41], [0.0, 1.37, 18.41], [-13.52, 2.73, 18.41], [-13.51, 1.27, 20.24], [-13.53, 4.04, 20.47], [-15.44, 5.44, 20.37], [-0.2, 4.07, 22.63], [-0.01, 1.58, 21.89], [-13.51, 2.58, 22.29], [-13.54, 0.87, 24.18], [-13.56, 3.57, 24.38], [-0.1, 4.79, 24.77], [-14.49, 0.39, 44.39], [-11.92, 5.03, 44.39], [-13.53, 4.47, 43.37], [-10.96, 0.95, 43.37], [-12.26, 2.56, 42.63], [-9.68, 2.85, 42.63], [-12.35, 5.46, 41.97], [-14.92, 5.42, 41.97], [-11.03, 3.8, 41.21], [-13.61, 1.61, 41.21], [-10.4, 2.04, 40.29], [-12.98, 3.38, 40.29], [-13.0, 0.68, 39.47], [-10.43, 4.74, 39.47], [-13.62, 4.29, 38.56], [-11.05, 1.13, 38.56], [-14.87, 2.63, 37.7], [-12.3, 2.79, 37.7], [-9.73, 0.06, 37.22], [-12.31, 5.35, 37.22], [-10.98, 3.86, 36.36], [-13.56, 1.56, 36.36], [-11.62, 2.03, 35.45], [-14.19, 3.39, 35.45], [-14.19, 0.66, 34.64], [-11.61, 4.76, 34.64], [-13.56, 4.29, 33.73], [-10.98, 1.13, 33.73], [-12.31, 2.62, 32.87], [-9.74, 2.79, 32.87], [-12.3, 0.06, 32.39], [-14.87, 5.36, 32.39], [-11.05, 3.86, 31.53], [-13.63, 1.56, 31.53], [-10.41, 2.07, 30.59], [-13.0, 3.44, 30.66], [-12.99, 0.76, 29.78], [-10.42, 4.83, 29.8], [-13.63, 4.38, 28.96], [-10.95, 1.18, 28.81], [-14.85, 2.87, 28.06], [-12.27, 2.82, 28.1], [-9.74, 0.13, 27.37], [-12.34, 5.38, 27.52], [-11.15, 3.8, 26.45], [-13.59, 1.62, 27.02], [-12.26, 2.25, 25.62], [-14.84, 2.24, 25.59], [-4.2, 0.39, 44.39], [-1.62, 5.03, 44.39], [-3.23, 4.47, 43.37], [-0.66, 0.95, 43.37], [-1.96, 2.56, 42.63], [-14.83, 2.85, 42.63], [-2.05, 5.46, 41.97], [-4.63, 5.42, 41.97], [-0.73, 3.8, 41.21], [-3.31, 1.61, 41.21], [-0.1, 2.04, 40.29], [-2.68, 3.38, 40.29], [-2.71, 0.68, 39.47], [-0.13, 4.74, 39.47], [-3.32, 4.29, 38.56], [-0.75, 1.13, 38.56], [-4.57, 2.63, 37.7], [-2.0, 2.79, 37.7], [-14.88, 0.06, 37.22], [-2.01, 5.35, 37.22], [-0.68, 3.86, 36.36], [-3.26, 1.56, 36.36], [-1.32, 2.03, 35.45], [-3.89, 3.39, 35.45], [-3.89, 0.66, 34.64], [-1.32, 4.76, 34.64], [-3.26, 4.29, 33.73], [-0.69, 1.13, 33.73], [-2.01, 2.62, 32.87], [-14.88, 2.79, 32.87], [-2.0, 0.06, 32.39], [-4.58, 5.36, 32.39], [-0.75, 3.86, 31.53], [-3.33, 1.56, 31.53], [-0.12, 2.04, 30.58], [-2.69, 3.36, 30.59], [-2.7, 0.59, 29.8], [-0.14, 4.79, 29.86], [-3.23, 4.23, 28.81], [-0.87, 1.13, 28.88], [-4.55, 2.6, 28.09], [-1.99, 2.67, 28.04], [-14.91, 0.12, 27.6], [-2.02, 5.29, 27.37], [-0.58, 3.79, 26.47], [-3.43, 1.62, 26.45], [-1.97, 2.68, 25.58], [-4.54, 3.17, 25.62], [-9.34, 0.39, 44.39], [-6.77, 5.03, 44.39], [-8.38, 4.47, 43.37], [-5.81, 0.95, 43.37], [-7.11, 2.56, 42.63], [-4.54, 2.85, 42.63], [-7.2, 5.46, 41.97], [-9.78, 5.42, 41.97], [-5.88, 3.8, 41.21], [-8.46, 1.61, 41.21], [-5.25, 2.04, 40.29], [-7.83, 3.38, 40.29], [-7.85, 0.68, 39.47], [-5.28, 4.74, 39.47], [-8.47, 4.29, 38.56], [-5.9, 1.13, 38.56], [-9.72, 2.63, 37.7], [-7.15, 2.79, 37.7], [-4.58, 0.06, 37.22], [-7.16, 5.35, 37.22], [-5.83, 3.86, 36.36], [-8.41, 1.56, 36.36], [-6.47, 2.03, 35.45], [-9.04, 3.39, 35.45], [-9.04, 0.66, 34.64], [-6.47, 4.76, 34.64], [-8.41, 4.29, 33.73], [-5.84, 1.13, 33.73], [-7.16, 2.62, 32.87], [-4.59, 2.79, 32.87], [-7.15, 0.06, 32.39], [-9.72, 5.36, 32.39], [-5.9, 3.86, 31.53], [-8.48, 1.56, 31.53], [-5.28, 1.98, 30.66], [-7.85, 3.38, 30.58], [-7.86, 0.62, 29.86], [-5.27, 4.66, 29.78], [-8.59, 4.28, 28.88], [-5.91, 1.04, 28.96], [-9.71, 2.75, 28.03], [-7.13, 2.55, 28.06], [-4.62, 0.05, 27.52], [-7.19, 5.3, 27.6], [-5.87, 3.8, 27.02], [-8.3, 1.63, 26.47], [-7.12, 3.18, 25.59], [-9.69, 2.74, 25.58]], "relaxed_positions_A": [[-11.58, 3.99, 6.82], [-11.58, 1.46, 6.81], [-9.65, 2.73, 6.97], [-9.65, 1.36, 8.79], [-9.65, 4.1, 8.79], [-11.58, 5.46, 8.71], [-11.58, 4.09, 10.7], [-11.58, 1.37, 10.7], [-9.65, 2.73, 10.72], [-9.65, 1.37, 12.62], [-9.65, 4.1, 12.62], [-11.58, 0.0, 12.62], [-11.58, 4.1, 14.55], [-11.58, 1.37, 14.55], [-9.65, 2.73, 14.55], [-9.65, 1.37, 16.48], [-9.65, 4.1, 16.48], [-11.58, 0.0, 16.48], [-11.58, 4.1, 18.41], [-11.58, 1.37, 18.41], [-9.65, 2.73, 18.41], [-9.55, 1.36, 20.31], [-9.77, 4.11, 20.31], [-11.59, 5.46, 20.35], [-11.45, 3.99, 22.66], [-11.55, 1.49, 22.01], [-9.65, 2.74, 22.13], [-10.59, 1.18, 24.61], [-8.77, 4.19, 24.49], [-11.62, 4.76, 24.75], [-7.72, 3.99, 6.82], [-7.72, 1.46, 6.81], [-5.79, 2.73, 6.97], [-5.79, 1.36, 8.79], [-5.79, 4.1, 8.79], [-7.72, 5.46, 8.71], [-7.72, 4.09, 10.7], [-7.72, 1.37, 10.7], [-5.79, 2.73, 10.72], [-5.79, 1.37, 12.62], [-5.79, 4.1, 12.62], [-7.72, 0.0, 12.62], [-7.72, 4.1, 14.55], [-7.72, 1.37, 14.55], [-5.79, 2.73, 14.55], [-5.79, 1.37, 16.48], [-5.79, 4.1, 16.48], [-7.72, 0.0, 16.48], [-7.72, 4.1, 18.41], [-7.72, 1.37, 18.41], [-5.79, 2.73, 18.41], [-5.8, 1.41, 20.5], [-5.79, 4.17, 20.26], [-7.72, 0.01, 20.34], [-7.74, 3.94, 21.96], [-7.92, 1.45, 22.69], [-5.79, 2.89, 22.3], [-5.83, 1.91, 24.41], [-5.81, 4.62, 24.28], [-7.81, 0.66, 24.79], [-3.86, 3.99, 6.82], [-3.86, 1.46, 6.81], [-1.93, 2.73, 6.97], [-1.93, 1.36, 8.79], [-1.93, 4.1, 8.79], [-3.86, 5.46, 8.71], [-3.86, 4.09, 10.7], [-3.86, 1.37, 10.7], [-1.93, 2.73, 10.72], [-1.93, 1.37, 12.62], [-1.93, 4.1, 12.62], [-3.86, 0.0, 12.62], [-3.86, 4.1, 14.55], [-3.86, 1.37, 14.55], [-1.93, 2.73, 14.55], [-1.93, 1.37, 16.48], [-1.93, 4.1, 16.48], [-3.86, 0.0, 16.48], [-3.86, 4.1, 18.41], [-3.86, 1.37, 18.41], [-1.93, 2.73, 18.41], [-2.04, 1.35, 20.31], [-1.83, 4.1, 20.31], [-3.87, 0.0, 20.34], [-3.83, 3.97, 22.0], [-3.72, 1.47, 22.66], [-1.94, 2.72, 22.13], [-1.04, 1.22, 24.5], [-2.86, 4.23, 24.59], [-3.89, 0.66, 24.75], [-15.44, 3.99, 6.82], [-15.44, 1.46, 6.81], [-13.51, 2.73, 6.97], [-13.51, 1.36, 8.79], [-13.52, 4.1, 8.79], [-15.45, 5.46, 8.71], [-0.0, 4.09, 10.7], [-15.45, 1.37, 10.7], [-13.51, 2.73, 10.72], [-13.52, 1.37, 12.62], [-13.52, 4.1, 12.62], [0.0, 0.0, 12.62], [0.0, 4.1, 14.55], [0.0, 1.37, 14.55], [-13.52, 2.73, 14.55], [-13.52, 1.37, 16.48], [-13.52, 4.1, 16.48], [0.0, 0.0, 16.48], [0.0, 4.1, 18.41], [0.0, 1.37, 18.41], [-13.52, 2.73, 18.41], [-13.51, 1.29, 20.26], [-13.52, 4.05, 20.5], [-15.44, 5.45, 20.34], [-0.19, 4.0, 22.68], [-0.02, 1.51, 21.96], [-13.52, 2.56, 22.3], [-13.53, 0.81, 24.28], [-13.56, 3.52, 24.41], [-0.08, 4.76, 24.8], [-14.49, 0.39, 44.41], [-11.92, 5.03, 44.41], [-13.53, 4.47, 43.39], [-10.95, 0.95, 43.39], [-12.26, 2.57, 42.66], [-9.68, 2.85, 42.66], [-12.35, 5.46, 41.99], [-14.92, 5.42, 41.99], [-11.03, 3.81, 41.23], [-13.6, 1.61, 41.23], [-10.4, 2.04, 40.32], [-12.97, 3.38, 40.32], [-13.0, 0.68, 39.5], [-10.43, 4.74, 39.5], [-13.62, 4.29, 38.59], [-11.05, 1.13, 38.59], [-14.87, 2.63, 37.73], [-12.29, 2.79, 37.73], [-9.73, 0.06, 37.25], [-12.31, 5.36, 37.25], [-10.98, 3.86, 36.39], [-13.55, 1.56, 36.39], [-11.61, 2.03, 35.47], [-14.19, 3.39, 35.47], [-14.19, 0.66, 34.67], [-11.61, 4.76, 34.67], [-13.56, 4.29, 33.75], [-10.98, 1.13, 33.75], [-12.31, 2.62, 32.89], [-9.73, 2.79, 32.89], [-12.3, 0.06, 32.41], [-14.87, 5.36, 32.41], [-11.05, 3.86, 31.55], [-13.62, 1.56, 31.55], [-10.41, 2.06, 30.61], [-13.0, 3.45, 30.68], [-12.99, 0.76, 29.8], [-10.42, 4.83, 29.82], [-13.63, 4.37, 28.99], [-10.95, 1.18, 28.84], [-14.85, 2.86, 28.1], [-12.26, 2.82, 28.14], [-9.75, 0.13, 27.37], [-12.34, 5.36, 27.55], [-11.16, 3.78, 26.5], [-13.58, 1.6, 27.07], [-12.25, 2.22, 25.67], [-14.84, 2.22, 25.64], [-4.19, 0.39, 44.41], [-1.62, 5.03, 44.41], [-3.23, 4.47, 43.39], [-0.66, 0.95, 43.39], [-1.96, 2.57, 42.66], [-14.83, 2.85, 42.66], [-2.05, 5.46, 41.99], [-4.62, 5.42, 41.99], [-0.73, 3.81, 41.23], [-3.31, 1.61, 41.23], [-0.1, 2.04, 40.32], [-2.68, 3.38, 40.32], [-2.7, 0.68, 39.5], [-0.13, 4.74, 39.5], [-3.32, 4.29, 38.59], [-0.75, 1.13, 38.59], [-4.57, 2.63, 37.73], [-2.0, 2.79, 37.73], [-14.88, 0.06, 37.25], [-2.01, 5.36, 37.25], [-0.68, 3.86, 36.39], [-3.26, 1.56, 36.39], [-1.32, 2.03, 35.47], [-3.89, 3.39, 35.47], [-3.89, 0.66, 34.67], [-1.31, 4.76, 34.67], [-3.26, 4.29, 33.75], [-0.68, 1.13, 33.75], [-2.01, 2.62, 32.89], [-14.88, 2.79, 32.89], [-2.0, 0.06, 32.41], [-4.57, 5.36, 32.41], [-0.75, 3.86, 31.55], [-3.33, 1.56, 31.55], [-0.12, 2.03, 30.6], [-2.69, 3.36, 30.61], [-2.69, 0.6, 29.82], [-0.14, 4.79, 29.88], [-3.22, 4.24, 28.84], [-0.86, 1.13, 28.91], [-4.54, 2.6, 28.14], [-1.98, 2.68, 28.07], [-14.91, 0.11, 27.63], [-2.02, 5.29, 27.37], [-0.57, 3.78, 26.52], [-3.44, 1.64, 26.5], [-1.96, 2.68, 25.62], [-4.53, 3.2, 25.67], [-9.34, 0.39, 44.41], [-6.77, 5.03, 44.41], [-8.38, 4.47, 43.39], [-5.81, 0.95, 43.39], [-7.11, 2.57, 42.66], [-4.53, 2.85, 42.66], [-7.2, 5.46, 41.99], [-9.77, 5.42, 41.99], [-5.88, 3.81, 41.23], [-8.46, 1.61, 41.23], [-5.25, 2.04, 40.32], [-7.82, 3.38, 40.32], [-7.85, 0.68, 39.5], [-5.28, 4.74, 39.5], [-8.47, 4.29, 38.59], [-5.9, 1.13, 38.59], [-9.72, 2.63, 37.73], [-7.15, 2.79, 37.73], [-4.58, 0.06, 37.25], [-7.16, 5.36, 37.25], [-5.83, 3.86, 36.39], [-8.4, 1.56, 36.39], [-6.46, 2.03, 35.47], [-9.04, 3.39, 35.47], [-9.04, 0.66, 34.67], [-6.46, 4.76, 34.67], [-8.41, 4.29, 33.75], [-5.83, 1.13, 33.75], [-7.16, 2.62, 32.89], [-4.58, 2.79, 32.89], [-7.15, 0.06, 32.41], [-9.72, 5.36, 32.41], [-5.9, 3.86, 31.55], [-8.47, 1.56, 31.55], [-5.28, 1.98, 30.68], [-7.84, 3.39, 30.6], [-7.86, 0.63, 29.88], [-5.27, 4.66, 29.8], [-8.58, 4.29, 28.91], [-5.91, 1.05, 28.99], [-9.71, 2.74, 28.07], [-7.12, 2.56, 28.1], [-4.62, 0.06, 27.55], [-7.19, 5.31, 27.63], [-5.86, 3.82, 27.07], [-8.29, 1.65, 26.52], [-7.11, 3.2, 25.64], [-9.69, 2.74, 25.61]], "largest_force_eV_per_A": 0.035}, "notes_on_the_results": {"warnings": ["In the slab of HfO₂, the elements' potentials have shifted from the bulk's by amounts that differ by 0.33 eV, and their mean places its edges.", "The joined cell has rearranged, moving an atom of O in HfO₂ by 1.3 Å, and another search could end elsewhere."]}, "run_times": ["structure search with the learned potential PET-MAD and D3 (264 atoms): 626 s on 16 vCPUs (Intel Xeon).", "r²SCAN+rVV10 potentials and edges of a bulk crystal in our DFT code, 2 runs (3 to 24 atoms): 9 to 12 s each on 16 vCPUs (AMD EPYC, Intel Xeon).", "HSE06 band edges of a bulk crystal in our DFT code (3 atoms): 6 s on 16 vCPUs (Intel Xeon).", "HSE06 band edges of a bulk crystal in our DFT code (24 atoms): 25 s on 60 vCPUs (AMD EPYC).", "r²SCAN+rVV10 relaxation of a slab in our DFT code, 3 runs (120 to 264 atoms): 84 to 2,184 s each on 16 vCPUs (AMD EPYC, Intel Xeon).", "r²SCAN+rVV10 single point of a slab in our DFT code, 3 runs (120 to 264 atoms): 89 to 402 s each on 16 vCPUs (AMD EPYC)."]}